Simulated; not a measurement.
{"material": "P6₃/mmc Ru₂B₃(10-10) on Fdd2 PtF₄(110)", "family": "metals on semiconductors and insulators", "design": {"substrate": "PtF4", "film": "Ru2B3", "fit": 1}, "method": "One abrupt interface between two stoichiometric slabs in vacuum, at 0 K, with the film strained to the substrate. Indices are on the axes of each space group's standard setting. Each crystal was relaxed beforehand in r²SCAN+rVV10 in VASP. The learned potential PET-MAD ranked its faces and endings, and with D3 chose the arrangement, and but for magnetic metals and some other magnets set the film's thinning and inner displacements and each slab's far face, which DFT holds as they are. r²SCAN+rVV10 in our DFT code (PAW, 480 eV, dipole correction) relaxed up to 6 Å on each side of the interface, and the same atoms of each slab alone, for up to three pairs of endings. The values are those of the pair with the highest work of separation less the cost of its two cuts, which is the potential's less what the bare slabs gain in DFT. Band edges are those of the unstrained bulk crystals in HSE06, plus any spin–orbit shift from r²SCAN in VASP, lined up by the atoms' potentials in each slab's middle, and followed to the interface along any field there.", "check_against_measurements": {"summary": "The barriers were compared with published measurements on 249 pairs, whatever face was measured and with a pair's two barriers related by its measured gap, and were 0.45 eV off for electrons and 0.53 for holes (root mean square), with the largest misses on wide gaps. Their differences between two substrates under one metal beat predicting none, though for electrons only narrowly without the gaps of over 5 eV, but those between two metals on one substrate didn't: they were 0.44 eV off against 0.38, though 70% of those measured at 0.2 eV or more had the right sign. The works were compared with those of 62 pairs, mostly from liquid drops on ceramics or glass and then raised by 28% (the median by which the solid metals' calculated surface energies exceed their liquids' measured surface tensions), and were 0.76 J/m² too high on average, most of all on nitrides, SiC and diamond, and their differences were worse than predicting none (1.04 against 0.54 J/m²). The dipole is unchecked. Where two metals' barriers were calculated to differ by 0.65 eV or more, the measured difference was typically a third of that, so a ranking of metals is the calculation's, and may not hold in real contacts. The 25 electron barriers that were calculated at 0.6 eV or less, with 1.5 eV or more for holes, were 0.5 eV too low on average. About a fifth of the library was added after this comparison: most of its magnets, ordered alloys and semimetals, every crystal of over 24 atoms, and those with Pr, Nd or a noble gas. Eleven electron barriers with those metals, seven of them Cr's, were then 0.77 eV off, or 0.43 without Cr on BN, which was 2.2 eV too low. Three more were stopped unfinished.", "properties": {"electron barrier": {"bar": "missed, with an error in a change of substrate of 0.63 eV, against a bar of 0.40 and 1.31 for predicting no change", "least_change_taken_as_resolved": "0.65 eV"}, "hole barrier": {"bar": "missed, with an error in a change of substrate of 0.80 eV, against a bar of 0.40 and 1.71 for predicting no change", "least_change_taken_as_resolved": "0.8 eV"}}, "failed": {"a barrier's change between two metals on one substrate": "an error of 0.44 eV, against a bar of 0.40 and 0.38 for predicting no change", "work of separation": "an error in a change of 1.04 J/m², against a bar of 0.45 and 0.54 for predicting no change"}}, "known_limit": "Against measurements of liquid metals on crystals with a gap, this method's works of separation did worse than predicting no change. They are those of ideal, clean faces, and can be many times the measured ones, above all on diamond, SiC and nitrides.", "warnings": ["Nothing tests how far the two crystals would react in time, or whether this interface could be grown. Other faces, endings or oxygen contents can give very different values."], "caution": "Some of these results are doubtful; see the notes after them.", "substrate": {"formula": "PtF4", "space_group": "Fdd2", "lattice_lengths_A": [9.236, 9.595, 5.534], "face": "(110)", "cells_in_the_ending": 1, "outer_planes_before_relaxing": "F, F at 0.6 Å, Pt₂F₂ at 1.8 Å, F₂ at 2.2 Å (the cut goes through a plane of F₂, and leaves it partly filled, with F)", "on_the_relaxed_bare_face": "each element's outermost atom lies at a depth of 0.0 Å for F and 1.9 Å for Pt", "hse06_gap_eV": 3.3, "r2scan_rvv10_gap_without_spin_orbit_coupling_eV": 1.82, "spin_orbit_coupling_included": true, "bare_ionisation_energy_eV": 10.0, "bare_electron_affinity_eV": 6.7}, "film": {"formula": "Ru2B3", "space_group": "P6_3/mmc", "lattice_lengths_A": [2.907, 2.907, 12.76], "face": "(10-10)", "cells_in_the_ending": 1, "outer_planes_before_relaxing": "Ru₂B₃, Ru₂B₃ at 0.8 Å, Ru₂B₃ at 2.5 Å", "on_the_relaxed_bare_face": "each element's outermost atom lies at a depth of 0.0 Å for B and 0.1 Å for Ru", "note": "The lattice lengths are the unstrained crystal's, and the bare levels the strained film's.", "bare_work_function_eV": 5.09}, "fit": "2 cells of Ru₂B₃(10-10) on 2 of PtF₄(110), with [1-210] along [001], in 73.7 Å² and 220 atoms; the film is strained by +4.4% and −4.8% in the plane and +0.3% along its normal", "values": {"electron_barrier_eV": 1.37, "hole_barrier_eV": 1.93, "work_of_separation_J_per_m2": 3.17, "shortest_distance_across_A": 1.31, "interface_dipole_eV": -2.98}, "standard_errors": {}, "definitions": {"electron_barrier_eV": "The substrate's conduction edge less the Fermi level.", "hole_barrier_eV": "The Fermi level less the substrate's valence edge.", "work_of_separation_J_per_m2": "The energy to part the interface into two relaxed slabs, with the film still strained.", "shortest_distance_across_A": "The shortest distance between an atom of the substrate and one of the film.", "interface_dipole_eV": "How far joining raises the film's levels against the substrate's, from where a common vacuum level puts them."}, "search": ["the learned potential PET-MAD, with D3's dispersion, relaxed 32 placings, and has a work of separation of 3.09 J/m² for this one", "PtF₄ ends, before relaxing and in one cell of its face, in F, F at 0.6 Å, Pt₂F₂ at 1.8 Å, F₂ at 2.2 Å (the cut goes through a plane of F₂, and leaves it partly filled, with F)", "Ru₂B₃ ends, before relaxing and in one cell of its face, in Ru₂B₃, Ru₂B₃ at 0.8 Å, Ru₂B₃ at 2.5 Å"], "other_endings": [], "bonding": "shortest distance across 1.31 Å (B–F, the film's atom first); contacts within 1.17 times their covalent radii and 0.7 Å of both atoms' shortest: B–F 6.8 per nm² at 1.31–1.41 Å, Ru–F 5.4 per nm² at 2.11–2.24 Å", "structure": {"cell_A": [[5.534, 0.0, 0.0], [0.0, 13.318, 0.0], [0.0, 0.0, 46.08]], "symbols": "F F F F Pt Pt F F F F F F F F Pt Pt F F F F F F F F Pt Pt F F F F F F F F Pt Pt F F F F F F F F Pt Pt F F F F F F F F Pt Pt F F F F F F F F Pt Pt F F F F F F F F Pt Pt F F F F F F F F Pt Pt F F F F F F F F Pt Pt F F F F F F F F Pt Pt F F F F F F F F Pt Pt F F F F Ru Ru B B B Ru Ru B B B Ru Ru B B B Ru Ru B B B Ru Ru B B B Ru Ru B B B Ru Ru B B B Ru Ru B B B Ru Ru B B B Ru Ru B B B Ru Ru B B B Ru Ru B B B Ru Ru B B B Ru Ru B B B Ru Ru B B B Ru Ru B B B Ru Ru B B B Ru Ru B B B Ru Ru B B B Ru Ru B B B", "substrate_atoms": 120, "positions_from_the_learned_potential_A": [[4.12, 5.76, 6.56], [3.24, 2.82, 6.62], [5.43, 0.72, 8.23], [2.69, 0.7, 8.17], [2.77, 2.65, 8.39], [4.16, 6.0, 8.41], [2.7, 4.6, 8.59], [5.44, 4.63, 8.6], [3.84, 2.45, 9.93], [1.38, 2.5, 9.94], [4.1, 6.28, 10.42], [1.27, 6.31, 10.5], [2.65, 4.17, 11.64], [5.44, 4.18, 11.58], [5.51, 6.12, 11.85], [1.39, 2.81, 11.86], [5.44, 1.42, 12.07], [2.66, 1.46, 12.15], [1.25, 5.94, 13.23], [4.03, 5.94, 13.24], [1.26, 3.15, 13.8], [4.01, 3.16, 13.81], [5.4, 0.99, 14.92], [2.65, 1.0, 14.93], [2.74, 2.95, 15.18], [4.12, 6.28, 15.18], [2.65, 4.9, 15.44], [5.4, 4.91, 15.45], [4.01, 2.74, 16.56], [1.26, 2.74, 16.57], [4.03, 6.61, 17.13], [1.25, 6.62, 17.14], [2.63, 4.44, 18.25], [5.41, 4.45, 18.25], [5.5, 6.4, 18.51], [1.35, 3.08, 18.51], [5.41, 1.7, 18.77], [2.63, 1.71, 18.78], [1.25, 6.19, 19.89], [4.03, 6.2, 19.9], [1.26, 3.41, 20.45], [4.01, 3.41, 20.46], [5.53, 1.2, 21.54], [2.77, 1.14, 21.67], [2.73, 3.14, 21.86], [3.91, 6.48, 21.83], [2.46, 5.08, 22.1], [5.21, 5.15, 22.16], [3.96, 3.01, 23.3], [1.49, 2.87, 23.23], [4.4, 0.13, 23.79], [2.32, 0.32, 25.75], [2.91, 5.0, 26.25], [0.55, 4.76, 24.5], [4.34, 6.2, 25.31], [1.68, 3.55, 25.48], [0.33, 2.15, 25.12], [2.62, 2.6, 27.12], [5.45, 5.44, 26.82], [5.22, 2.81, 27.16], [4.12, 12.41, 6.56], [3.24, 9.48, 6.62], [5.43, 7.38, 8.23], [2.69, 7.36, 8.17], [2.77, 9.31, 8.39], [4.16, 12.65, 8.41], [2.7, 11.26, 8.59], [5.44, 11.29, 8.6], [3.84, 9.11, 9.93], [1.38, 9.16, 9.94], [4.1, 12.94, 10.42], [1.27, 12.97, 10.5], [2.65, 10.83, 11.64], [5.44, 10.84, 11.58], [5.51, 12.78, 11.85], [1.39, 9.47, 11.86], [5.44, 8.08, 12.07], [2.66, 8.12, 12.15], [1.25, 12.6, 13.23], [4.03, 12.6, 13.24], [1.26, 9.81, 13.8], [4.01, 9.82, 13.81], [5.4, 7.65, 14.92], [2.65, 7.65, 14.93], [2.74, 9.61, 15.18], [4.12, 12.94, 15.18], [2.65, 11.56, 15.44], [5.4, 11.57, 15.45], [4.01, 9.4, 16.56], [1.26, 9.4, 16.57], [4.03, 13.27, 17.13], [1.25, 13.27, 17.14], [2.63, 11.1, 18.25], [5.41, 11.11, 18.25], [5.5, 13.06, 18.51], [1.35, 9.73, 18.51], [5.41, 8.36, 18.77], [2.63, 8.37, 18.78], [1.25, 12.85, 19.89], [4.03, 12.86, 19.9], [1.26, 10.07, 20.45], [4.01, 10.07, 20.46], [5.21, 7.83, 21.65], [2.53, 7.9, 21.51], [2.74, 9.84, 21.87], [4.28, 13.14, 21.85], [2.78, 11.79, 22.16], [0.01, 11.78, 22.03], [3.96, 9.63, 23.32], [1.4, 9.56, 23.35], [3.35, 6.83, 23.76], [0.21, 7.35, 24.42], [2.2, 10.12, 26.35], [0.73, 11.69, 24.66], [0.71, 0.23, 24.69], [1.14, 8.91, 25.23], [2.86, 7.48, 26.91], [0.34, 7.97, 26.8], [5.11, 0.01, 27.2], [5.17, 10.56, 27.07], [3.89, 11.73, 39.47], [3.89, 1.45, 39.46], [3.9, 6.59, 39.43], [3.89, 3.66, 39.52], [3.89, 9.52, 39.52], [2.51, 8.06, 38.77], [2.51, 5.12, 38.77], [2.51, 13.25, 38.89], [2.51, 2.89, 38.82], [2.51, 10.29, 38.82], [2.51, 11.77, 37.07], [2.51, 1.41, 37.07], [2.51, 6.59, 37.07], [2.51, 3.65, 37.12], [2.51, 9.53, 37.12], [1.12, 8.06, 36.24], [1.13, 5.12, 36.24], [1.13, 13.25, 36.23], [1.12, 2.87, 36.23], [1.13, 10.31, 36.23], [3.89, 11.78, 34.56], [3.89, 1.4, 34.56], [3.89, 6.59, 34.58], [3.89, 3.65, 34.59], [3.89, 9.53, 34.59], [2.51, 8.06, 33.73], [2.51, 5.12, 33.74], [2.51, 13.25, 33.71], [2.51, 2.88, 33.71], [2.51, 10.31, 33.71], [2.5, 11.77, 32.07], [2.5, 1.4, 32.07], [2.51, 6.6, 32.06], [2.51, 3.66, 32.06], [2.51, 9.54, 32.05], [1.13, 8.07, 31.22], [1.14, 5.12, 31.21], [1.12, 13.24, 31.2], [1.13, 2.89, 31.15], [1.11, 10.31, 31.14], [3.88, 11.75, 29.57], [3.88, 1.42, 29.62], [3.92, 6.6, 29.51], [3.9, 3.63, 29.45], [3.94, 9.54, 29.44], [2.55, 8.08, 28.74], [2.53, 5.1, 28.77], [2.49, 13.26, 29.07], [2.52, 2.78, 28.54], [2.5, 10.35, 28.76], [1.13, 11.73, 39.47], [1.12, 1.45, 39.46], [1.13, 6.59, 39.43], [1.13, 3.66, 39.52], [1.13, 9.52, 39.52], [5.28, 8.06, 38.77], [5.28, 5.12, 38.77], [5.28, 13.25, 38.89], [5.28, 2.89, 38.82], [5.28, 10.29, 38.82], [5.28, 11.77, 37.07], [5.27, 1.41, 37.07], [5.28, 6.59, 37.07], [5.28, 3.65, 37.12], [5.28, 9.53, 37.12], [3.89, 8.06, 36.24], [3.89, 5.12, 36.24], [3.89, 13.25, 36.23], [3.89, 2.87, 36.23], [3.89, 10.31, 36.23], [1.13, 11.78, 34.56], [1.13, 1.4, 34.56], [1.13, 6.59, 34.58], [1.13, 3.65, 34.59], [1.12, 9.53, 34.59], [5.27, 8.06, 33.73], [5.28, 5.12, 33.74], [5.28, 13.25, 33.71], [5.28, 2.88, 33.71], [5.28, 10.31, 33.71], [5.27, 11.78, 32.06], [5.27, 1.41, 32.07], [5.29, 6.59, 32.06], [5.28, 3.66, 32.06], [5.28, 9.54, 32.05], [3.9, 8.07, 31.22], [3.9, 5.12, 31.21], [3.89, 13.25, 31.21], [3.89, 2.89, 31.16], [3.9, 10.31, 31.15], [1.11, 11.76, 29.55], [1.1, 1.41, 29.61], [1.17, 6.61, 29.5], [1.13, 3.63, 29.42], [1.1, 9.54, 29.43], [5.31, 8.09, 28.77], [5.29, 5.15, 28.81], [5.26, 13.28, 28.5], [5.27, 2.82, 28.5], [5.25, 10.42, 28.37]], "relaxed_positions_A": [[4.12, 5.76, 6.56], [3.24, 2.82, 6.62], [5.43, 0.72, 8.23], [2.69, 0.7, 8.17], [2.77, 2.65, 8.39], [4.16, 6.0, 8.41], [2.7, 4.6, 8.59], [5.44, 4.63, 8.6], [3.84, 2.45, 9.93], [1.38, 2.5, 9.94], [4.1, 6.28, 10.42], [1.27, 6.31, 10.5], [2.65, 4.17, 11.64], [5.44, 4.18, 11.58], [5.51, 6.12, 11.85], [1.39, 2.81, 11.86], [5.44, 1.42, 12.07], [2.66, 1.46, 12.15], [1.25, 5.94, 13.23], [4.03, 5.94, 13.24], [1.26, 3.15, 13.8], [4.01, 3.16, 13.81], [5.4, 0.99, 14.92], [2.65, 1.0, 14.93], [2.74, 2.95, 15.18], [4.12, 6.28, 15.18], [2.65, 4.9, 15.44], [5.4, 4.91, 15.45], [4.01, 2.74, 16.56], [1.26, 2.74, 16.57], [4.03, 6.61, 17.13], [1.25, 6.62, 17.14], [2.63, 4.44, 18.25], [5.41, 4.45, 18.25], [5.5, 6.4, 18.51], [1.35, 3.08, 18.51], [5.41, 1.7, 18.77], [2.63, 1.71, 18.78], [1.25, 6.19, 19.89], [4.03, 6.2, 19.9], [1.26, 3.41, 20.45], [4.01, 3.41, 20.46], [5.58, 1.24, 21.41], [2.81, 1.16, 21.55], [2.74, 3.1, 21.8], [3.91, 6.53, 21.83], [2.51, 5.05, 22.03], [5.22, 5.25, 22.24], [4.01, 2.94, 23.18], [1.32, 2.61, 23.12], [4.77, 0.29, 23.66], [2.81, 1.2, 25.01], [3.13, 5.44, 26.31], [1.42, 5.08, 24.34], [4.6, 6.37, 25.29], [1.94, 3.93, 25.72], [0.63, 2.57, 25.31], [2.39, 2.61, 27.24], [5.6, 5.7, 26.85], [4.9, 2.89, 27.2], [4.12, 12.41, 6.56], [3.24, 9.48, 6.62], [5.43, 7.38, 8.23], [2.69, 7.36, 8.17], [2.77, 9.31, 8.39], [4.16, 12.65, 8.41], [2.7, 11.26, 8.59], [5.44, 11.29, 8.6], [3.84, 9.11, 9.93], [1.38, 9.16, 9.94], [4.1, 12.94, 10.42], [1.27, 12.97, 10.5], [2.65, 10.83, 11.64], [5.44, 10.84, 11.58], [5.51, 12.78, 11.85], [1.39, 9.47, 11.86], [5.44, 8.08, 12.07], [2.66, 8.12, 12.15], [1.25, 12.6, 13.23], [4.03, 12.6, 13.24], [1.26, 9.81, 13.8], [4.01, 9.82, 13.81], [5.4, 7.65, 14.92], [2.65, 7.65, 14.93], [2.74, 9.61, 15.18], [4.12, 12.94, 15.18], [2.65, 11.56, 15.44], [5.4, 11.57, 15.45], [4.01, 9.4, 16.56], [1.26, 9.4, 16.57], [4.03, 13.27, 17.13], [1.25, 13.27, 17.14], [2.63, 11.1, 18.25], [5.41, 11.11, 18.25], [5.5, 13.06, 18.51], [1.35, 9.73, 18.51], [5.41, 8.36, 18.77], [2.63, 8.37, 18.78], [1.25, 12.85, 19.89], [4.03, 12.86, 19.9], [1.26, 10.07, 20.45], [4.01, 10.07, 20.46], [5.18, 7.91, 21.69], [2.49, 7.97, 21.55], [2.75, 9.9, 21.87], [4.36, 13.2, 21.8], [2.89, 11.84, 22.24], [0.16, 11.91, 22.08], [3.95, 9.7, 23.3], [1.35, 9.83, 23.35], [3.53, 6.97, 23.72], [0.52, 7.44, 24.41], [2.28, 10.68, 27.06], [1.16, 12.41, 24.95], [1.14, 0.82, 24.2], [1.3, 9.07, 25.19], [3.71, 8.18, 27.19], [1.04, 8.22, 26.97], [5.06, 0.14, 27.08], [5.07, 10.69, 27.09], [3.7, 11.89, 39.46], [3.7, 1.62, 39.46], [3.71, 6.76, 39.42], [3.7, 3.82, 39.52], [3.7, 9.69, 39.51], [2.32, 8.23, 38.76], [2.32, 5.28, 38.77], [2.32, 13.41, 38.89], [2.32, 3.06, 38.81], [2.32, 10.45, 38.81], [2.32, 11.94, 37.06], [2.32, 1.57, 37.06], [2.32, 6.75, 37.07], [2.32, 3.82, 37.11], [2.32, 9.7, 37.11], [0.93, 8.22, 36.23], [0.94, 5.28, 36.23], [0.93, 13.42, 36.23], [0.93, 3.04, 36.22], [0.94, 10.48, 36.23], [3.7, 11.95, 34.55], [3.7, 1.57, 34.55], [3.7, 6.76, 34.58], [3.7, 3.82, 34.58], [3.7, 9.7, 34.58], [2.32, 8.23, 33.73], [2.32, 5.29, 33.73], [2.32, 13.42, 33.7], [2.32, 3.04, 33.7], [2.32, 10.48, 33.7], [2.32, 11.94, 32.06], [2.31, 1.57, 32.07], [2.31, 6.77, 32.05], [2.31, 3.79, 32.05], [2.32, 9.72, 32.04], [0.94, 8.26, 31.2], [0.94, 5.26, 31.22], [0.93, 13.42, 31.21], [0.93, 3.04, 31.14], [0.93, 10.48, 31.12], [3.7, 12.02, 29.57], [3.71, 1.51, 29.6], [3.69, 6.75, 29.55], [3.71, 3.74, 29.47], [3.69, 9.85, 29.41], [2.33, 8.25, 28.79], [2.32, 5.26, 28.84], [2.31, 13.41, 28.86], [2.33, 2.95, 28.61], [2.31, 10.56, 28.43], [0.94, 11.89, 39.46], [0.93, 1.62, 39.46], [0.94, 6.76, 39.42], [0.94, 3.82, 39.52], [0.94, 9.69, 39.51], [5.09, 8.23, 38.76], [5.09, 5.28, 38.77], [5.09, 13.41, 38.89], [5.09, 3.06, 38.81], [5.09, 10.45, 38.81], [5.09, 11.94, 37.06], [5.08, 1.57, 37.06], [5.09, 6.75, 37.07], [5.08, 3.82, 37.11], [5.09, 9.7, 37.11], [3.7, 8.22, 36.23], [3.7, 5.28, 36.23], [3.7, 13.42, 36.23], [3.7, 3.04, 36.22], [3.7, 10.48, 36.23], [0.94, 11.95, 34.55], [0.93, 1.57, 34.55], [0.94, 6.76, 34.58], [0.94, 3.82, 34.58], [0.93, 9.7, 34.58], [5.08, 8.23, 33.73], [5.09, 5.29, 33.73], [5.09, 13.42, 33.7], [5.09, 3.04, 33.7], [5.09, 10.48, 33.7], [5.08, 11.94, 32.05], [5.08, 1.58, 32.07], [5.09, 6.76, 32.04], [5.09, 3.8, 32.05], [5.08, 9.72, 32.04], [3.7, 8.26, 31.2], [3.69, 5.26, 31.22], [3.7, 13.42, 31.22], [3.7, 3.04, 31.16], [3.7, 10.49, 31.13], [0.92, 12.01, 29.57], [0.91, 1.51, 29.57], [0.95, 6.77, 29.54], [0.91, 3.71, 29.41], [0.93, 9.82, 29.41], [5.07, 8.26, 28.82], [5.09, 5.33, 28.86], [5.08, 13.42, 28.39], [5.05, 3.0, 28.52], [5.07, 10.57, 28.43]], "largest_force_eV_per_A": 0.24}, "notes_on_the_results": {"warnings": ["The slab of PtF₄ carries a field, by which its levels are put 0.33 eV lower at the interface than in its middle. The values are less sure for that.", "Alone, the slab of PtF₄ has states deep in its gap, as a face that isn't fully reconstructed does. Its bare levels, the dipole and the work may therefore be far from a real surface's, and so may the line-up where the crystals hardly bond.", "The joined cell has rearranged, moving an atom of F in PtF₄ by 2.5 Å, and another search could end elsewhere.", "The crystals have begun to react or mix, and the values include that. These atoms have lost at least half of their shortest bonds to their own crystal, and are bonded to the other: 4 F of PtF₄ (from Pt to B) and 1 F of PtF₄ (from Pt to Ru)."]}, "run_times": ["structure search with the learned potential PET-MAD and D3 (220 atoms): 1,341 s on 16 vCPUs (AMD EPYC).", "r²SCAN+rVV10 potentials and edges of a bulk crystal in our DFT code (10 atoms): 12 s on 16 vCPUs (AMD EPYC).", "HSE06 band edges of a bulk crystal in our DFT code (10 atoms): 19 s on 16 vCPUs (AMD EPYC).", "r²SCAN+rVV10 relaxation of a slab in our DFT code, 4 runs (100 to 220 atoms): 143 to 3,696 s each on 16 vCPUs (AMD EPYC).", "r²SCAN+rVV10 single point of a slab in our DFT code (220 atoms): 508 s on 60 vCPUs (Intel Xeon).", "r²SCAN+rVV10 single point of a slab in our DFT code, 2 runs (100 to 120 atoms): 127 to 239 s each on 16 vCPUs (AMD EPYC)."]}